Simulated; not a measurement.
{"material": "Fm-3m ScN(100) on P-3m1 CaI₂(0001)", "family": "junctions of semiconductors and insulators", "design": {"substrate": "CaI2", "film": "ScN", "fit": 1}, "method": "One abrupt interface between two stoichiometric slabs in vacuum, at 0 K, with the film strained to the substrate. Indices are on the axes of each space group's standard setting. Each crystal was relaxed beforehand in r²SCAN+rVV10 in VASP. The learned potential PET-MAD ranked its faces and endings, and with D3 chose the arrangement, and but for magnetic metals and some other magnets set the film's thinning and inner displacements and each slab's far face, which DFT holds as they are. r²SCAN+rVV10 in our DFT code (PAW, 480 eV, dipole correction) relaxed up to 6 Å on each side of the interface, and the same atoms of each slab alone, for up to three pairs of endings. The values are those of the pair with the highest work of separation less the cost of its two cuts, which is the potential's less what the bare slabs gain in DFT. Band edges are those of the unstrained bulk crystals in HSE06, plus any spin–orbit shift from r²SCAN in VASP, lined up by the atoms' potentials in each slab's middle, and followed to the interface along any field there.", "check_against_measurements": {"summary": "The valence offsets were compared with published measurements on 103 pairs, whatever face was measured, and the conduction offsets on 40, many of them derived from measured gaps. They were 0.91 and 0.93 eV off (root mean square). Half of the valence offsets were within 0.38 eV, but 19 missed by over 1 eV, and the worst by 3.9 eV. Sorted afterwards, those with a face that is said to be made neutral by a partly filled plane, or with a warning of a field, did no better than predicting no change, and those with a gap of over 6 eV were about 1.2 eV off. The work and the dipole are unchecked. About a fifth of the library was added after this comparison: most of its magnets, ordered alloys and semimetals, every crystal of over 24 atoms, and those with Pr, Nd or a noble gas.", "properties": {"valence offset": {"bar": "missed, with a mean error in a change of 0.92 eV, against a bar of 0.35 and 1.76 for predicting no change", "least_change_taken_as_resolved": "0.95 eV"}, "conduction offset": {"bar": "missed, with a mean error in a change of 0.70 eV, against a bar of 0.35 and 1.42 for predicting no change", "least_change_taken_as_resolved": "0.95 eV"}}}, "known_limit": "Our DFT code often warns that a k-mesh, which is shifted off Γ, lacks the crystal's symmetry. For 107 bulk crystals with that warning, the HSE06 gaps were within 0.1 eV of VASP's. Its effect on the slabs is untested.", "warnings": ["Nothing tests how far the two crystals would react in time, or whether this interface could be grown. Other faces, endings or oxygen contents can give very different values."], "substrate": {"formula": "CaI2", "space_group": "P-3m1", "lattice_lengths_A": [4.473, 4.473, 6.988], "face": "(0001)", "cells_in_the_ending": 1, "outer_planes_before_relaxing": "I, Ca at 1.8 Å", "on_the_relaxed_bare_face": "each element's outermost atom lies at a depth of 0.0 Å for I and 1.8 Å for Ca", "hse06_gap_eV": 4.28, "r2scan_rvv10_gap_without_spin_orbit_coupling_eV": 3.91, "spin_orbit_coupling_included": true, "bare_ionisation_energy_eV": 6.77, "bare_electron_affinity_eV": 2.49}, "film": {"formula": "ScN", "space_group": "Fm-3m", "lattice_lengths_A": [4.503, 4.503, 4.503], "face": "(100)", "cells_in_the_ending": 1, "outer_planes_before_relaxing": "ScN, ScN at 2.3 Å", "on_the_relaxed_bare_face": "each element's outermost atom lies at a depth of 0.0 Å for N and 0.0 Å for Sc", "note": "The lattice lengths are the unstrained crystal's, and the bare levels the strained film's.", "hse06_gap_eV": 0.92, "r2scan_rvv10_gap_without_spin_orbit_coupling_eV": 0.32, "spin_orbit_coupling_included": false, "bare_ionisation_energy_eV": 4.34, "bare_electron_affinity_eV": 3.42}, "fit": "5 cells of ScN(100) on 3 of CaI₂(0001), with [001] along [11-20], in 52.0 Å² and 127 atoms; the film is strained by +3.2% and −0.7% in the plane and −0.3% along its normal", "values": {"valence_offset_eV": 2.7, "conduction_offset_eV": -0.65, "work_of_separation_J_per_m2": 0.26, "shortest_distance_across_A": 3.43, "interface_dipole_eV": 0.27, "alignment": "straddling (type I), with the lower conduction edge in ScN and the higher valence edge in ScN"}, "standard_errors": {}, "definitions": {"valence_offset_eV": "The film's valence edge less the substrate's.", "conduction_offset_eV": "The film's conduction edge less the substrate's.", "work_of_separation_J_per_m2": "The energy to part the interface into two relaxed slabs, with the film still strained.", "shortest_distance_across_A": "The shortest distance between an atom of the substrate and one of the film.", "interface_dipole_eV": "How far joining raises the film's levels against the substrate's, from where a common vacuum level puts them."}, "search": ["the learned potential PET-MAD, with D3's dispersion, relaxed 32 placings, and has a work of separation of 0.41 J/m² for this one", "CaI₂ ends, before relaxing and in one cell of its face, in I, Ca at 1.8 Å", "ScN ends, before relaxing and in one cell of its face, in ScN, ScN at 2.3 Å"], "other_endings": [], "bonding": "shortest distance across 3.43 Å (Sc–I, the film's atom first); contacts within 1.17 times their covalent radii and 0.7 Å of both atoms' shortest: Sc–I 1.9 per nm² at 3.43 Å", "structure": {"cell_A": [[4.473, 0.0, 0.0], [-2.236, 11.62, 0.0], [0.0, 0.0, 56.0]], "symbols": "I Ca I I Ca I I Ca I I Ca I I Ca I I Ca I I Ca I I Ca I I Ca I Sc N Sc N Sc N Sc N Sc N Sc N Sc N Sc N Sc N Sc N Sc N Sc N Sc N Sc N Sc N Sc N Sc N Sc N Sc N Sc N Sc N Sc N Sc N Sc N Sc N Sc N Sc N Sc N Sc N Sc N Sc N Sc N Sc N Sc N Sc N Sc N Sc N Sc N Sc N Sc N Sc N Sc N Sc N Sc N Sc N Sc N Sc N Sc N Sc N Sc N", "substrate_atoms": 27, "positions_from_the_learned_potential_A": [[2.23, 1.29, 7.59], [2.23, 11.62, 9.36], [-0.0, 2.58, 11.14], [2.24, 1.29, 14.6], [0.0, 0.0, 16.38], [0.0, 2.58, 18.16], [2.22, 1.32, 21.43], [4.46, 0.03, 23.15], [-0.06, 2.59, 25.02], [-0.0, 5.16, 7.59], [2.23, 3.87, 9.36], [2.24, 6.46, 11.14], [0.0, 5.16, 14.6], [2.24, 3.87, 16.38], [2.24, 6.46, 18.16], [-0.03, 5.18, 21.47], [2.2, 3.87, 23.18], [2.24, 6.41, 25.0], [2.23, 9.04, 7.59], [-0.0, 7.74, 9.36], [-0.0, 10.33, 11.14], [2.24, 9.04, 14.6], [0.0, 7.75, 16.38], [0.0, 10.33, 18.16], [2.23, 9.03, 21.48], [-0.0, 7.75, 23.21], [0.0, 10.4, 24.97], [1.9, 7.27, 48.38], [-0.34, 7.27, 48.41], [-0.33, 7.27, 46.22], [1.9, 7.27, 46.24], [1.9, 7.27, 44.01], [-0.34, 7.27, 44.01], [-0.34, 7.27, 41.76], [1.9, 7.27, 41.76], [1.9, 7.27, 39.52], [-0.34, 7.27, 39.52], [-0.34, 7.27, 37.27], [1.9, 7.27, 37.27], [1.9, 7.27, 35.03], [-0.34, 7.27, 35.03], [-0.34, 7.26, 32.83], [1.9, 7.27, 32.83], [1.9, 7.26, 30.61], [-0.34, 7.26, 30.6], [-0.34, 7.27, 28.47], [1.89, 7.29, 28.46], [4.14, 0.3, 48.38], [1.9, 0.3, 48.41], [1.9, 0.3, 46.22], [4.14, 0.3, 46.24], [4.14, 0.3, 44.01], [1.9, 0.3, 44.01], [1.9, 0.3, 41.76], [4.14, 0.3, 41.76], [4.14, 0.3, 39.52], [1.9, 0.3, 39.52], [1.9, 0.3, 37.27], [4.14, 0.3, 37.27], [4.14, 0.3, 35.03], [1.9, 0.3, 35.03], [1.9, 0.3, 32.82], [4.14, 0.3, 32.82], [4.14, 0.31, 30.59], [1.9, 0.3, 30.58], [1.9, 0.28, 28.43], [4.14, 0.29, 28.42], [-0.34, 9.59, 48.38], [1.9, 9.59, 48.41], [1.9, 9.6, 46.22], [-0.34, 9.59, 46.24], [-0.34, 9.6, 44.01], [1.9, 9.6, 44.01], [1.9, 9.6, 41.76], [-0.34, 9.6, 41.76], [-0.34, 9.6, 39.52], [1.9, 9.6, 39.52], [1.9, 9.6, 37.27], [-0.34, 9.6, 37.27], [-0.34, 9.6, 35.03], [1.9, 9.6, 35.03], [1.9, 9.6, 32.82], [-0.34, 9.6, 32.83], [-0.34, 9.6, 30.61], [1.9, 9.6, 30.6], [1.9, 9.58, 28.46], [-0.34, 9.58, 28.46], [-0.34, 4.95, 48.38], [1.9, 4.95, 48.41], [1.9, 4.95, 46.22], [-0.34, 4.95, 46.24], [-0.34, 4.95, 44.01], [1.9, 4.95, 44.01], [1.9, 4.95, 41.76], [-0.34, 4.95, 41.76], [-0.34, 4.95, 39.52], [1.9, 4.95, 39.52], [1.9, 4.95, 37.27], [-0.34, 4.95, 37.27], [-0.34, 4.95, 35.03], [1.9, 4.95, 35.03], [1.9, 4.94, 32.82], [-0.33, 4.95, 32.82], [-0.33, 4.94, 30.6], [1.9, 4.94, 30.58], [1.9, 4.95, 28.43], [-0.33, 4.96, 28.43], [1.9, 2.62, 48.38], [-0.34, 2.62, 48.41], [-0.33, 2.62, 46.22], [1.9, 2.62, 46.24], [1.9, 2.62, 44.01], [-0.34, 2.62, 44.01], [-0.34, 2.62, 41.76], [1.9, 2.62, 41.76], [1.9, 2.62, 39.52], [-0.34, 2.62, 39.52], [-0.34, 2.62, 37.27], [1.9, 2.62, 37.27], [1.9, 2.62, 35.03], [-0.34, 2.62, 35.03], [-0.34, 2.62, 32.82], [1.9, 2.63, 32.82], [1.9, 2.62, 30.58], [-0.33, 2.62, 30.58], [-0.33, 2.62, 28.4], [1.91, 2.63, 28.42]], "relaxed_positions_A": [[2.23, 1.29, 7.59], [2.23, 11.62, 9.36], [-0.0, 2.58, 11.14], [2.24, 1.29, 14.6], [0.0, 0.0, 16.38], [0.0, 2.58, 18.16], [2.23, 1.32, 21.48], [4.47, 0.02, 23.23], [-0.03, 2.59, 25.02], [-0.0, 5.16, 7.59], [2.23, 3.87, 9.36], [2.24, 6.46, 11.14], [0.0, 5.16, 14.6], [2.24, 3.87, 16.38], [2.24, 6.46, 18.16], [-0.02, 5.17, 21.49], [2.22, 3.88, 23.25], [2.24, 6.45, 25.02], [2.23, 9.04, 7.59], [-0.0, 7.74, 9.36], [-0.0, 10.33, 11.14], [2.24, 9.04, 14.6], [0.0, 7.75, 16.38], [0.0, 10.33, 18.16], [2.23, 9.04, 21.5], [-0.0, 7.75, 23.25], [0.0, 10.36, 24.99], [1.9, 7.27, 48.43], [-0.34, 7.27, 48.46], [-0.34, 7.27, 46.27], [1.9, 7.27, 46.29], [1.9, 7.27, 44.06], [-0.34, 7.27, 44.06], [-0.34, 7.27, 41.82], [1.9, 7.27, 41.82], [1.9, 7.27, 39.57], [-0.34, 7.27, 39.57], [-0.34, 7.27, 37.32], [1.9, 7.27, 37.32], [1.9, 7.27, 35.08], [-0.34, 7.27, 35.08], [-0.34, 7.27, 32.86], [1.9, 7.27, 32.86], [1.9, 7.27, 30.63], [-0.34, 7.27, 30.62], [-0.34, 7.28, 28.47], [1.89, 7.29, 28.47], [4.14, 0.3, 48.43], [1.9, 0.3, 48.46], [1.9, 0.3, 46.27], [4.13, 0.3, 46.29], [4.13, 0.3, 44.06], [1.9, 0.3, 44.06], [1.9, 0.3, 41.82], [4.13, 0.3, 41.82], [4.13, 0.3, 39.57], [1.9, 0.3, 39.57], [1.9, 0.3, 37.32], [4.13, 0.3, 37.32], [4.13, 0.3, 35.08], [1.9, 0.3, 35.08], [1.9, 0.3, 32.85], [4.14, 0.3, 32.85], [4.13, 0.3, 30.62], [1.9, 0.3, 30.61], [1.9, 0.29, 28.45], [4.14, 0.29, 28.44], [-0.34, 9.59, 48.43], [1.9, 9.59, 48.46], [1.9, 9.6, 46.27], [-0.34, 9.59, 46.29], [-0.34, 9.59, 44.06], [1.9, 9.59, 44.06], [1.9, 9.59, 41.82], [-0.34, 9.59, 41.82], [-0.34, 9.59, 39.57], [1.9, 9.59, 39.57], [1.9, 9.59, 37.32], [-0.34, 9.59, 37.32], [-0.34, 9.59, 35.08], [1.9, 9.59, 35.08], [1.9, 9.6, 32.86], [-0.34, 9.6, 32.86], [-0.34, 9.6, 30.63], [1.9, 9.6, 30.62], [1.9, 9.59, 28.47], [-0.34, 9.58, 28.47], [-0.34, 4.95, 48.43], [1.9, 4.95, 48.46], [1.9, 4.95, 46.27], [-0.34, 4.95, 46.29], [-0.34, 4.95, 44.06], [1.9, 4.95, 44.06], [1.9, 4.95, 41.82], [-0.34, 4.95, 41.82], [-0.34, 4.95, 39.57], [1.9, 4.95, 39.57], [1.9, 4.95, 37.32], [-0.34, 4.95, 37.32], [-0.34, 4.95, 35.08], [1.9, 4.95, 35.08], [1.9, 4.94, 32.85], [-0.34, 4.94, 32.85], [-0.34, 4.94, 30.62], [1.9, 4.94, 30.61], [1.9, 4.95, 28.45], [-0.34, 4.96, 28.44], [1.9, 2.62, 48.43], [-0.34, 2.62, 48.46], [-0.34, 2.62, 46.27], [1.9, 2.62, 46.29], [1.9, 2.62, 44.06], [-0.34, 2.62, 44.06], [-0.34, 2.62, 41.82], [1.9, 2.62, 41.82], [1.9, 2.62, 39.57], [-0.34, 2.62, 39.57], [-0.34, 2.62, 37.32], [1.9, 2.62, 37.32], [1.9, 2.62, 35.08], [-0.34, 2.62, 35.08], [-0.34, 2.62, 32.85], [1.9, 2.62, 32.85], [1.9, 2.62, 30.61], [-0.34, 2.62, 30.61], [-0.34, 2.62, 28.44], [1.9, 2.63, 28.44]], "largest_force_eV_per_A": 0.016}, "run_times": ["structure search with the learned potential PET-MAD and D3 (127 atoms): 199 s on 16 vCPUs (AMD EPYC).", "r²SCAN+rVV10 potentials and edges of a bulk crystal in our DFT code, 2 runs (2 to 3 atoms): 3 s each on 16 vCPUs (AMD EPYC).", "HSE06 band edges of a bulk crystal in our DFT code, 2 runs (2 to 3 atoms): 4 to 5 s each on 16 vCPUs (AMD EPYC).", "r²SCAN+rVV10 relaxation of a slab in our DFT code, 3 runs (27 to 127 atoms): 42 to 1,116 s each on 16 vCPUs (Intel Xeon).", "r²SCAN+rVV10 single point of a slab in our DFT code, 3 runs (27 to 127 atoms): 37 to 1,058 s each on 16 vCPUs (Intel Xeon)."]}